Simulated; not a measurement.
{"formula": "Na2BeH4", "space_group": "Pnma", "property": "Bader charges", "method": {"name": "r²SCAN, with Bader's analysis of the density", "program": "our DFT code", "known_error": "In our tests on over 100 crystals, our DFT code's and VASP's mean charges of an element differed by 0.01 e in the median, and by about 0.3 e at most, in perchlorates, where our DFT code's match a calculation with all the electrons."}, "notes": ["A Bader charge is not an oxidation state: in a salt it's usually smaller, and in an alloy it also counts how the atoms share the space.", "Our own script averages the atoms' charges, and gives any maximum of the density on a bond between two like atoms of a non-metal or metalloid to those atoms.", "The remaining notes are on the crystal's structure and ground state.", "The gap in r²SCAN is typically 20 to 30% too narrow, by our tests."], "structure": {"cell": {"a": 6.539, "b": 5.021, "c": 8.847}, "sites": [["Na", "4c", 0.0134, 0.25, 0.1855], ["Na", "4c", 0.3443, 0.25, 0.91], ["Be", "4c", 0.2694, 0.25, 0.5784], ["H", "4c", 0.1957, 0.25, 0.4246], ["H", "4c", 0.4868, 0.25, 0.5848], ["H", "8d", 0.1888, 0.0177, 0.6515]], "relaxed_in": "r²SCAN", "starting_structure": "a guess, made by putting other elements into another crystal's structure, and relaxing or resizing it with learned potentials"}, "values": {"mean_charges_e": {"Na": 0.86, "Be": 1.6, "H": -0.83}, "mean_basin_volumes_Å3": {"Na": 9.3, "Be": 2.1, "H": 13.0}}, "ground_state": {"method": "r²SCAN", "program": "our DFT code", "energy_above_hull_meV_per_atom": 0, "magnetic_order": "none"}, "run_times": {"this_property": ["Our DFT code, r²SCAN single point with Bader charges (28 atoms, 120 k-points): 5 s on 16 vCPUs (Intel Xeon)."]}}